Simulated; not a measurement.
{"series": "Single impacts of Ar at 50 eV on bare faces of the class: layered, along the normal, aimed at a point 0.1 Å from the middle of the widest gap between the top atoms", "what_changes": "the material or face, and with it the cell", "about": "These values are gathered from the members' own records, and the series may have further members that aren't given here. A pair of members is compared in the methods that have both. The methods disagree on it if two put it in opposite orders, each by more than any stated margin, and it's otherwise too close to tell if one is within that margin. Signs are counted likewise. A percentage is null where the mean size is within the margin. Agreement between methods doesn't show that they're right.", "quantities": [{"quantity": "the share of its energy that the projectile takes away, in %", "methods_and_checks": [{"for": ["a free monolayer of h-BN", "a monolayer of MoS₂", "a monolayer of WSe₂", "a monolayer of WS₂"], "about": "Each value is from one trajectory of a neutral atom into a slab at rest, by Born–Oppenheimer dynamics in VASP in the functional that is named. It hasn't been checked against measurements. The periodic cells are small, which can change what leaves and the damage. Such cells were tested against much larger ones with Ar, on a learned potential. Where either cell lost an atom off its top, both lost as many in about 70%. The counts of broken bonds differed by 28% of their mean. Bonds are judged by distance."}, {"for": ["a free sheet of graphene"], "about": "Each value is from one trajectory of a neutral atom into a slab at rest, by Born–Oppenheimer dynamics in VASP in the functional that is named. In r²SCAN this method passed our check against measured scattering and trapping of noble gases on graphite, which doesn't test damage or sputtering. The periodic cells are small, which can change what leaves and the damage. Such cells were tested against much larger ones with Ar, on a learned potential. Where either cell lost an atom off its top, both lost as many in about 70%. The counts of broken bonds differed by 28% of their mean. Bonds are judged by distance."}], "members": [{"member": "a free monolayer of h-BN", "note": "In r²SCAN: The Ar is reflected, and keeps 2.46 eV (4.9% of its energy). Nothing else leaves within 537 fs. No bond is left broken or new. Its own record lists a doubt.", "r²SCAN": 4.9}, {"member": "a free sheet of graphene", "note": "In r²SCAN: The Ar is reflected, and keeps 2.00 eV (4.0% of its energy). Nothing else leaves within 254 fs. No bond is left broken or new.", "r²SCAN": 4.0}, {"member": "a monolayer of MoS₂", "note": "In r²SCAN: The Ar goes right through the slab, and keeps 13.32 eV (26.6% of its energy). Knocked off the top: S₂. Once relaxed, the slab's remaining atoms are within 0.3 Å of their places, and no bond between them is broken or new. Its own record lists a doubt.", "r²SCAN": 26.6}, {"member": "a monolayer of WSe₂", "note": "In r²SCAN: The Ar goes right through the slab, and keeps 25.51 eV (51.0% of its energy). Nothing else leaves within 475 fs. No bond is left broken or new.", "r²SCAN": 51.0}, {"member": "a monolayer of WS₂", "note": "In r²SCAN: The Ar goes right through the slab, and keeps 13.33 eV (26.7% of its energy). Knocked off the top: S and S₂. Once relaxed, the slab's remaining atoms are within 0.3 Å of their places, and no bond between them is broken or new.", "r²SCAN": 26.7}]}, {"quantity": "the projectile's greatest depth beneath the host's highest atom, in Å", "methods_and_checks": [{"for": ["a free monolayer of h-BN", "a monolayer of MoS₂", "a monolayer of WSe₂", "a monolayer of WS₂"], "about": "Each value is from one trajectory of a neutral atom into a slab at rest, by Born–Oppenheimer dynamics in VASP in the functional that is named. It hasn't been checked against measurements."}, {"for": ["a free sheet of graphene"], "about": "Each value is from one trajectory of a neutral atom into a slab at rest, by Born–Oppenheimer dynamics in VASP in the functional that is named. In r²SCAN this method passed our check against measured scattering and trapping of noble gases on graphite, which doesn't test damage or sputtering."}], "members": [{"member": "a free monolayer of h-BN", "note": "Its own record lists a doubt.", "r²SCAN": 1.76}, {"member": "a free sheet of graphene", "r²SCAN": 0.19}, {"member": "a monolayer of MoS₂", "note": "It goes right through the slab. Its own record lists a doubt."}, {"member": "a monolayer of WSe₂", "note": "It goes right through the slab."}, {"member": "a monolayer of WS₂", "note": "It goes right through the slab."}]}, {"quantity": "the greatest kinetic energy of any of the slab's atoms, in eV", "methods_and_checks": [{"for": ["a free monolayer of h-BN", "a monolayer of MoS₂", "a monolayer of WSe₂", "a monolayer of WS₂"], "about": "Each value is from one trajectory of a neutral atom into a slab at rest, by Born–Oppenheimer dynamics in VASP in the functional that is named. It hasn't been checked against measurements."}, {"for": ["a free sheet of graphene"], "about": "Each value is from one trajectory of a neutral atom into a slab at rest, by Born–Oppenheimer dynamics in VASP in the functional that is named. In r²SCAN this method passed our check against measured scattering and trapping of noble gases on graphite, which doesn't test damage or sputtering."}], "members": [{"member": "a free monolayer of h-BN", "note": "Its own record lists a doubt.", "r²SCAN": 6.16}, {"member": "a free sheet of graphene", "r²SCAN": 4.67}, {"member": "a monolayer of MoS₂", "note": "Its own record lists a doubt.", "r²SCAN": 3.96}, {"member": "a monolayer of WSe₂", "r²SCAN": 2.53}, {"member": "a monolayer of WS₂", "r²SCAN": 5.67}]}, {"quantity": "the potential energy at the step with the greatest force on the projectile, in eV", "methods_and_checks": ["Single points in VASP on structures from one r²SCAN trajectory for each member, counted from the slab at rest and the projectile far away. All the methods share those structures, and what an impact leaves is partly chance, so their agreement doesn't make a jump between members a trend. No such energy has been checked against a measurement."], "members": [{"member": "a free monolayer of h-BN", "note": "Its own record lists a doubt.", "r²SCAN": 19.16, "r²SCAN+rVV10": 19.01, "PBEsol": 17.77, "RPBE": 19.26}, {"member": "a free sheet of graphene", "r²SCAN": 21.26, "r²SCAN+rVV10": 21.1, "PBEsol": 19.74, "RPBE": 21.27}, {"member": "a monolayer of MoS₂", "note": "Its own record lists a doubt.", "r²SCAN": 12.55, "r²SCAN+rVV10": 12.36, "PBEsol": 11.4, "RPBE": 12.86}, {"member": "a monolayer of WSe₂", "r²SCAN": 14.94, "r²SCAN+rVV10": 14.75, "PBEsol": 13.78, "RPBE": 15.32}, {"member": "a monolayer of WS₂", "r²SCAN": 12.78, "r²SCAN+rVV10": 12.58, "PBEsol": 11.62, "RPBE": 13.1}], "agreement": {"margin": 0.2, "all methods": {"on_each_member's_sign": {"agree": 5, "disagree": 0}, "on_each_pair's_order": {"agree": 10, "disagree": 0}}, "r²SCAN+rVV10 against r²SCAN": {"on_each_member's_sign": {"agree": 5, "disagree": 0}, "on_each_pair's_order": {"agree": 10, "disagree": 0}, "mean_difference": -0.178, "mean_absolute_difference_as_percent_of_the_mean_size": 1.1, "mean_absolute_difference_in_changes_between_members_as_percent_of_their_mean_size": 0.5}, "PBEsol against r²SCAN": {"on_each_member's_sign": {"agree": 5, "disagree": 0}, "on_each_pair's_order": {"agree": 10, "disagree": 0}, "mean_difference": -1.28, "mean_absolute_difference_as_percent_of_the_mean_size": 7.9, "mean_absolute_difference_in_changes_between_members_as_percent_of_their_mean_size": 4.1}, "RPBE against r²SCAN": {"on_each_member's_sign": {"agree": 5, "disagree": 0}, "on_each_pair's_order": {"agree": 10, "disagree": 0}, "mean_difference": 0.224, "mean_absolute_difference_as_percent_of_the_mean_size": 1.4, "mean_absolute_difference_in_changes_between_members_as_percent_of_their_mean_size": 4.0}}}, {"quantity": "the lasting energy of the relaxed slab and of all that left it, in eV", "methods_and_checks": ["Single points in VASP on structures from one r²SCAN trajectory for each member, counted from the slab at rest and the projectile far away. All the methods share those structures, and what an impact leaves is partly chance, so their agreement doesn't make a jump between members a trend. No such energy has been checked against a measurement. The periodic cells are small, which can change what leaves and the damage. Such cells were tested against much larger ones with Ar, on a learned potential. Where either cell lost an atom off its top, both lost as many in about 70%. The counts of broken bonds differed by 28% of their mean. Bonds are judged by distance."], "members": [{"member": "a free monolayer of h-BN", "note": "No bond is left broken or new. Its own record lists a doubt."}, {"member": "a free sheet of graphene", "note": "No bond is left broken or new."}, {"member": "a monolayer of MoS₂", "note": "One k-point couples the damage to its periodic images, so each method's value includes +0.01 eV, by which a shifted 2×2 mesh changes r²SCAN's on the same structures. Its own record lists a doubt.", "r²SCAN": 6.72, "r²SCAN+rVV10": 7.16, "PBEsol": 7.4, "RPBE": 5.46}, {"member": "a monolayer of WSe₂", "note": "No bond is left broken or new."}, {"member": "a monolayer of WS₂", "note": "One k-point couples the damage to its periodic images, so each method's value includes +0.02 eV, by which a shifted 2×2 mesh changes r²SCAN's on the same structures.", "r²SCAN": 13.23, "r²SCAN+rVV10": 13.9, "PBEsol": 14.41, "RPBE": 11.17}], "agreement": {"margin": 0.3, "all methods": {"on_each_member's_sign": {"agree": 2, "disagree": 0}, "on_each_pair's_order": {"agree": 1, "disagree": 0}}, "r²SCAN+rVV10 against r²SCAN": {"on_each_member's_sign": {"agree": 2, "disagree": 0}, "on_each_pair's_order": {"agree": 1, "disagree": 0}, "mean_difference": 0.555, "mean_absolute_difference_as_percent_of_the_mean_size": 5.6, "mean_absolute_difference_in_changes_between_members_as_percent_of_their_mean_size": 3.5}, "PBEsol against r²SCAN": {"on_each_member's_sign": {"agree": 2, "disagree": 0}, "on_each_pair's_order": {"agree": 1, "disagree": 0}, "mean_difference": 0.93, "mean_absolute_difference_as_percent_of_the_mean_size": 9.3, "mean_absolute_difference_in_changes_between_members_as_percent_of_their_mean_size": 7.7}, "RPBE against r²SCAN": {"on_each_member's_sign": {"agree": 2, "disagree": 0}, "on_each_pair's_order": {"agree": 1, "disagree": 0}, "mean_difference": -1.66, "mean_absolute_difference_as_percent_of_the_mean_size": 16.6, "mean_absolute_difference_in_changes_between_members_as_percent_of_their_mean_size": 12.3}}}]}